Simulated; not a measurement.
{"formula": "Cu4Ga3AlSe8", "space_group": "P1", "property": "Bader charges", "method": {"name": "r²SCAN, with Bader's analysis of the density", "program": "our DFT code", "known_error": "In our tests on over 100 crystals, our DFT code's and VASP's mean charges of an element differed by 0.01 e in the median, and by about 0.3 e at most, in perchlorates, where our DFT code's match a calculation with all the electrons."}, "notes": ["Sites are numbered by element in the order of the structure's list, and are given only where an element's atoms differ by 0.05 e or more.", "A Bader charge is not an oxidation state: in a salt it's usually smaller, and in an alloy it also counts how the atoms share the space.", "Our own script averages the atoms' charges, and gives any maximum of the density on a bond between two like atoms of a non-metal or metalloid to those atoms.", "The remaining notes are on the crystal's structure and ground state.", "r²SCAN puts Cu's and Ag's filled d levels too high, so such a compound's gap is typically 0.6 to 1.1 eV too narrow, and can close."], "values": {"mean_charges_e": {"Cu": 0.42, "Ga": 1.06, "Al": 2.2, "Se": -0.88}, "charges_of_unlike_sites_e": {"Se1": -0.74, "Se2": -1.03, "Se3": -0.74, "Se4": -1.02, "Se5": -1.03, "Se6": -0.74, "Se7": -1.02, "Se8": -0.74}, "mean_basin_volumes_Å3": {"Cu": 15.2, "Ga": 14.7, "Al": 6.5, "Se": 29.6}}, "structure": {"cell": {"a": 5.605, "b": 6.813, "c": 10.452, "alpha": 89.42, "beta": 74.45, "gamma": 65.71}, "sites": [["Cu", "1a", 0, 0, 0], ["Cu", "1a", 0.1232, 0.1251, 0.6245], ["Cu", "1a", 0.4986, 0.4992, 0.4999], ["Cu", "1a", 0.6257, 0.624, 0.1252], ["Ga", "1a", 0.3736, 0.3749, 0.8749], ["Ga", "1a", 0.7487, 0.7499, 0.7501], ["Ga", "1a", 0.8751, 0.8743, 0.3748], ["Al", "1a", 0.2499, 0.2493, 0.2497], ["Se", "1a", 0.0655, 0.812, 0.5624], ["Se", "1a", 0.1893, 0.9377, 0.1865], ["Se", "1a", 0.3076, 0.0626, 0.812], ["Se", "1a", 0.435, 0.1882, 0.4369], ["Se", "1a", 0.5621, 0.3117, 0.0637], ["Se", "1a", 0.688, 0.4356, 0.6857], ["Se", "1a", 0.8131, 0.5594, 0.3124], ["Se", "1a", 0.9346, 0.6895, 0.9395]], "relaxed_in": "r²SCAN", "starting_structure": "a guess, made by putting other elements into another crystal's structure, and relaxing or resizing it with learned potentials"}, "ground_state": {"method": "r²SCAN", "program": "our DFT code", "energy_above_hull_meV_per_atom": 1, "magnetic_order": "none"}, "run_times": {"this_property": ["Our DFT code, r²SCAN single point with Bader charges (16 atoms, 126 k-points): 43 s on 16 vCPUs (AMD EPYC)."]}}